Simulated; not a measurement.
{"material": "I4/mmm BaO₂(001) on R-3m KSmS₂(10-14)", "family": "junctions of semiconductors and insulators", "design": {"substrate": "KSmS2", "film": "BaO2", "fit": 1}, "method": "One abrupt interface between two stoichiometric slabs in vacuum, at 0 K, with the film strained to the substrate. Indices are on the axes of each space group's standard setting. Each crystal was relaxed beforehand in r²SCAN+rVV10 in VASP. The learned potential PET-MAD ranked its faces and endings, and with D3 chose the arrangement, and but for magnetic metals and some other magnets set the film's thinning and inner displacements and each slab's far face, which DFT holds as they are. r²SCAN+rVV10 in our DFT code (PAW, 480 eV, dipole correction) relaxed up to 6 Å on each side of the interface, and the same atoms of each slab alone, for up to three pairs of endings. The values are those of the pair with the highest work of separation less the cost of its two cuts, which is the potential's less what the bare slabs gain in DFT. Band edges are those of the unstrained bulk crystals in HSE06, plus any spin–orbit shift from r²SCAN in VASP, lined up by the atoms' potentials in each slab's middle, and followed to the interface along any field there.", "check_against_measurements": {"summary": "The valence offsets were compared with published measurements on 103 pairs, whatever face was measured, and the conduction offsets on 40, many of them derived from measured gaps. They were 0.91 and 0.93 eV off (root mean square). Half of the valence offsets were within 0.38 eV, but 19 missed by over 1 eV, and the worst by 3.9 eV. Sorted afterwards, those with a face that is said to be made neutral by a partly filled plane, or with a warning of a field, did no better than predicting no change, and those with a gap of over 6 eV were about 1.2 eV off. The work and the dipole are unchecked. About a fifth of the library was added after this comparison: most of its magnets, ordered alloys and semimetals, every crystal of over 24 atoms, and those with Pr, Nd or a noble gas.", "properties": {"valence offset": {"bar": "missed, with a mean error in a change of 0.92 eV, against a bar of 0.35 and 1.76 for predicting no change", "least_change_taken_as_resolved": "0.95 eV"}, "conduction offset": {"bar": "missed, with a mean error in a change of 0.70 eV, against a bar of 0.35 and 1.42 for predicting no change", "least_change_taken_as_resolved": "0.95 eV"}}}, "known_limit": "Where our DFT code holds a lanthanide's 4f shell in the core, it uses pslibrary's PAW files with an added f projector. That projector was set by agreement with VASP, so a repeat in VASP isn't wholly independent. Our DFT code often warns that a k-mesh, which is shifted off Γ, lacks the crystal's symmetry. For 107 bulk crystals with that warning, the HSE06 gaps were within 0.1 eV of VASP's. Its effect on the slabs is untested.", "warnings": ["The 4f electrons of Sm are held in the core, as for a trivalent atom, by pslibrary's PAW files with an added f projector that was set by agreement with VASP.", "Nothing tests how far the two crystals would react in time, or whether this interface could be grown. Other faces, endings or oxygen contents can give very different values."], "substrate": {"formula": "KSmS2", "space_group": "R-3m", "lattice_lengths_A": [4.114, 4.114, 21.859], "face": "(10-14)", "cells_in_the_ending": 1, "outer_planes_before_relaxing": "KSmS, S at 0.3 Å, KSmS at 3.1 Å", "on_the_relaxed_bare_face": "each element's outermost atom lies at a depth of 0.0 Å for S, 0.0 Å for K and 0.3 Å for Sm", "hse06_gap_eV": 3.09, "r2scan_rvv10_gap_without_spin_orbit_coupling_eV": 2.55, "spin_orbit_coupling_included": true, "bare_ionisation_energy_eV": 5.37, "bare_electron_affinity_eV": 2.28}, "film": {"formula": "BaO2", "space_group": "I4/mmm", "lattice_lengths_A": [3.79, 3.79, 6.813], "face": "(001)", "cells_in_the_ending": 1, "outer_planes_before_relaxing": "O, Ba at 0.7 Å, O at 1.5 Å", "on_the_relaxed_bare_face": "each element's outermost atom lies at a depth of 0.0 Å for O and 0.8 Å for Ba", "note": "The lattice lengths are the unstrained crystal's, and the bare levels the strained film's.", "hse06_gap_eV": 3.86, "r2scan_rvv10_gap_without_spin_orbit_coupling_eV": 2.68, "spin_orbit_coupling_included": true, "bare_ionisation_energy_eV": 5.53, "bare_electron_affinity_eV": 1.67}, "fit": "5 cells of BaO₂(001) on 2 of KSmS₂(10-14), with [2-10] along [1-210], in 71.6 Å² and 146 atoms; the film is strained by +2.6% and −2.9% in the plane and +0.4% along its normal", "values": {"valence_offset_eV": -0.78, "conduction_offset_eV": -0.02, "work_of_separation_J_per_m2": 0.5, "shortest_distance_across_A": 2.39, "interface_dipole_eV": -0.63, "alignment": "between types I and II, as the two conduction edges are nearly level"}, "standard_errors": {}, "definitions": {"valence_offset_eV": "The film's valence edge less the substrate's.", "conduction_offset_eV": "The film's conduction edge less the substrate's.", "work_of_separation_J_per_m2": "The energy to part the interface into two relaxed slabs, with the film still strained.", "shortest_distance_across_A": "The shortest distance between an atom of the substrate and one of the film.", "interface_dipole_eV": "How far joining raises the film's levels against the substrate's, from where a common vacuum level puts them."}, "search": ["the learned potential PET-MAD, with D3's dispersion, relaxed 32 placings, and has a work of separation of 0.49 J/m² for this one", "KSmS₂ ends, before relaxing and in one cell of its face, in KSmS, S at 0.3 Å, KSmS at 3.1 Å", "BaO₂ ends, before relaxing and in one cell of its face, in O, Ba at 0.7 Å, O at 1.5 Å", "the potential has no spin, and was given Y in place of Sm"], "other_endings": [], "bonding": "shortest distance across 2.39 Å (O–Sm, the film's atom first); contacts within 1.17 times their covalent radii and 0.7 Å of both atoms' shortest: O–Sm 2.8 per nm² at 2.39–2.90 Å, Ba–S 4.2 per nm² at 3.33–3.46 Å, Ba–K 2.8 per nm² at 3.54–3.65 Å", "structure": {"cell_A": [[8.229, 0.0, 0.0], [0.0, 8.698, 0.0], [0.0, 0.0, 53.76]], "symbols": "S K Sm S S K Sm S S K Sm S S K Sm S S K Sm S S K Sm S S K Sm S S K Sm S S K Sm S S K Sm S S K Sm S S K Sm S S K Sm S S K Sm S O Ba O O Ba O O Ba O O Ba O O Ba O O Ba O O Ba O O Ba O O Ba O O Ba O O Ba O O Ba O O Ba O O Ba O O Ba O O Ba O O Ba O O Ba O O Ba O O Ba O O Ba O O Ba O O Ba O O Ba O O Ba O O Ba O O Ba O O Ba O O Ba O O Ba O", "substrate_atoms": 56, "positions_from_the_learned_potential_A": [[2.06, 8.33, 7.4], [0.0, 5.79, 7.42], [0.0, 1.36, 7.77], [2.06, 3.27, 7.74], [4.11, 1.49, 10.4], [2.06, 7.68, 10.48], [2.06, 3.39, 10.49], [8.23, 5.24, 10.67], [2.06, 3.34, 13.25], [0.0, 0.91, 13.41], [0.0, 5.26, 13.41], [2.06, 7.18, 13.58], [4.11, 5.29, 16.23], [2.06, 2.86, 16.4], [2.06, 7.21, 16.4], [0.0, 0.43, 16.56], [2.06, 7.24, 19.22], [0.0, 4.81, 19.38], [0.0, 0.46, 19.38], [2.06, 2.38, 19.55], [4.11, 0.47, 22.11], [2.03, 6.69, 22.28], [2.04, 2.35, 22.32], [0.0, 4.19, 22.47], [2.11, 2.42, 25.07], [0.0, 8.56, 25.29], [4.06, 4.38, 25.05], [1.98, 6.12, 25.27], [6.17, 8.33, 7.4], [4.12, 5.79, 7.42], [4.11, 1.36, 7.77], [6.17, 3.27, 7.74], [8.23, 1.49, 10.4], [6.17, 7.68, 10.48], [6.17, 3.39, 10.49], [4.11, 5.24, 10.67], [6.17, 3.34, 13.25], [4.11, 0.91, 13.41], [4.11, 5.26, 13.41], [6.17, 7.18, 13.58], [8.23, 5.29, 16.23], [6.17, 2.86, 16.4], [6.17, 7.21, 16.4], [4.11, 0.43, 16.56], [6.17, 7.24, 19.22], [4.11, 4.81, 19.38], [4.11, 0.46, 19.38], [6.17, 2.38, 19.55], [0.0, 0.47, 22.12], [6.2, 6.68, 22.33], [6.19, 2.35, 22.33], [4.1, 4.23, 22.41], [6.14, 2.39, 25.03], [4.07, 8.68, 25.21], [8.22, 4.23, 25.27], [6.13, 6.02, 25.36], [7.6, 1.2, 46.36], [0.19, 3.8, 45.6], [1.01, 6.42, 44.87], [0.19, 3.82, 42.96], [1.02, 6.42, 42.22], [0.2, 3.82, 41.48], [7.6, 1.21, 39.55], [0.2, 3.82, 38.81], [1.02, 6.43, 38.06], [0.2, 3.82, 36.13], [1.02, 6.43, 35.39], [0.2, 3.82, 34.64], [7.6, 1.21, 32.71], [0.2, 3.83, 32.03], [1.02, 6.4, 31.23], [0.19, 3.88, 29.0], [1.09, 6.46, 28.5], [0.13, 3.89, 27.52], [1.01, 6.41, 46.36], [1.84, 0.32, 45.6], [2.66, 2.94, 44.87], [1.84, 0.34, 42.96], [2.66, 2.94, 42.22], [1.84, 0.34, 41.48], [1.02, 6.43, 39.55], [1.84, 0.34, 38.81], [2.66, 2.95, 38.06], [1.84, 0.34, 36.13], [2.67, 2.95, 35.39], [1.84, 0.34, 34.64], [1.02, 6.43, 32.71], [1.83, 0.32, 31.99], [2.62, 2.93, 31.23], [1.82, 0.3, 29.3], [2.66, 2.84, 28.54], [1.83, 0.32, 27.79], [4.3, 8.15, 46.36], [5.13, 2.06, 45.6], [5.95, 4.68, 44.87], [5.13, 2.08, 42.96], [5.95, 4.68, 42.22], [5.13, 2.08, 41.48], [4.31, 8.17, 39.55], [5.13, 2.08, 38.81], [5.96, 4.69, 38.06], [5.13, 2.08, 36.13], [5.96, 4.69, 35.39], [5.13, 2.08, 34.64], [4.31, 8.17, 32.71], [5.12, 2.09, 31.99], [5.98, 4.69, 31.23], [5.06, 2.02, 29.38], [5.95, 4.78, 28.55], [5.11, 2.04, 27.88], [5.95, 4.67, 46.36], [6.78, 7.28, 45.6], [7.6, 1.2, 44.87], [6.78, 7.3, 42.96], [7.6, 1.2, 42.22], [6.78, 7.3, 41.48], [5.96, 4.69, 39.55], [6.78, 7.3, 38.81], [7.6, 1.21, 38.06], [6.78, 7.3, 36.13], [7.6, 1.21, 35.39], [6.78, 7.3, 34.64], [5.96, 4.69, 32.71], [6.79, 7.29, 32.0], [7.62, 1.28, 31.23], [6.85, 7.43, 29.42], [7.54, 1.24, 28.64], [6.81, 7.4, 27.92], [2.66, 2.93, 46.36], [3.48, 5.54, 45.6], [4.31, 8.16, 44.87], [3.48, 5.56, 42.96], [4.31, 8.16, 42.22], [3.49, 5.56, 41.48], [2.66, 2.95, 39.55], [3.49, 5.56, 38.81], [4.31, 8.17, 38.06], [3.49, 5.56, 36.13], [4.31, 8.17, 35.39], [3.49, 5.56, 34.64], [2.66, 2.95, 32.71], [3.49, 5.53, 31.99], [4.29, 8.14, 31.24], [3.54, 5.44, 29.32], [4.33, 8.11, 28.72], [3.48, 5.44, 27.82]], "relaxed_positions_A": [[2.06, 8.33, 7.4], [0.0, 5.79, 7.42], [0.0, 1.36, 7.77], [2.06, 3.27, 7.74], [4.11, 1.49, 10.4], [2.06, 7.68, 10.48], [2.06, 3.39, 10.49], [8.23, 5.24, 10.67], [2.06, 3.34, 13.25], [0.0, 0.91, 13.41], [0.0, 5.26, 13.41], [2.06, 7.18, 13.58], [4.11, 5.29, 16.23], [2.06, 2.86, 16.4], [2.06, 7.21, 16.4], [0.0, 0.43, 16.56], [2.06, 7.24, 19.22], [0.0, 4.81, 19.38], [0.0, 0.46, 19.38], [2.06, 2.38, 19.55], [4.11, 0.46, 22.19], [2.02, 6.72, 22.3], [2.04, 2.37, 22.37], [-0.0, 4.27, 22.52], [2.11, 2.44, 25.21], [-0.01, 8.63, 25.35], [4.06, 4.47, 25.19], [1.96, 6.26, 25.35], [6.17, 8.33, 7.4], [4.12, 5.79, 7.42], [4.11, 1.36, 7.77], [6.17, 3.27, 7.74], [8.23, 1.49, 10.4], [6.17, 7.68, 10.48], [6.17, 3.39, 10.49], [4.11, 5.24, 10.67], [6.17, 3.34, 13.25], [4.11, 0.91, 13.41], [4.11, 5.26, 13.41], [6.17, 7.18, 13.58], [8.23, 5.29, 16.23], [6.17, 2.86, 16.4], [6.17, 7.21, 16.4], [4.11, 0.43, 16.56], [6.17, 7.24, 19.22], [4.11, 4.81, 19.38], [4.11, 0.46, 19.38], [6.17, 2.38, 19.55], [-0.0, 0.46, 22.2], [6.19, 6.72, 22.36], [6.17, 2.37, 22.38], [4.1, 4.31, 22.48], [6.14, 2.43, 25.17], [4.07, 8.72, 25.28], [8.22, 4.3, 25.33], [6.15, 6.16, 25.46], [7.61, 1.21, 46.43], [0.2, 3.82, 45.68], [1.02, 6.43, 44.94], [0.2, 3.83, 43.04], [1.03, 6.43, 42.29], [0.2, 3.83, 41.56], [7.61, 1.22, 39.63], [0.21, 3.83, 38.88], [1.03, 6.44, 38.14], [0.2, 3.83, 36.21], [1.03, 6.44, 35.46], [0.2, 3.83, 34.72], [7.61, 1.22, 32.79], [0.21, 3.85, 32.06], [1.04, 6.41, 31.3], [0.2, 3.89, 29.16], [1.1, 6.49, 28.56], [0.16, 3.96, 27.69], [1.02, 6.43, 46.43], [1.85, 0.34, 45.68], [2.67, 2.95, 44.94], [1.85, 0.35, 43.04], [2.67, 2.95, 42.29], [1.85, 0.35, 41.56], [1.03, 6.44, 39.63], [1.85, 0.35, 38.88], [2.67, 2.96, 38.14], [1.85, 0.35, 36.21], [2.67, 2.96, 35.46], [1.85, 0.35, 34.72], [1.03, 6.44, 32.79], [1.84, 0.35, 32.04], [2.64, 2.95, 31.3], [1.84, 0.32, 29.38], [2.66, 2.87, 28.6], [1.85, 0.34, 27.89], [4.31, 8.17, 46.43], [5.14, 2.08, 45.68], [5.96, 4.69, 44.94], [5.14, 2.09, 43.04], [5.96, 4.69, 42.29], [5.14, 2.09, 41.56], [4.32, 8.18, 39.63], [5.14, 2.09, 38.88], [5.96, 4.7, 38.14], [5.14, 2.09, 36.21], [5.97, 4.7, 35.46], [5.14, 2.09, 34.72], [4.32, 8.18, 32.79], [5.13, 2.1, 32.05], [5.99, 4.71, 31.3], [5.05, 2.0, 29.46], [5.99, 4.81, 28.63], [5.13, 2.09, 27.97], [5.96, 4.69, 46.43], [6.78, 7.29, 45.68], [7.61, 1.21, 44.94], [6.78, 7.31, 43.04], [7.61, 1.22, 42.29], [6.79, 7.31, 41.56], [5.96, 4.7, 39.63], [6.79, 7.31, 38.88], [7.61, 1.22, 38.14], [6.79, 7.31, 36.21], [7.61, 1.22, 35.46], [6.79, 7.31, 34.72], [5.96, 4.7, 32.79], [6.8, 7.32, 32.06], [7.63, 1.32, 31.31], [6.87, 7.48, 29.49], [7.56, 1.27, 28.68], [6.82, 7.41, 28.01], [2.67, 2.95, 46.43], [3.49, 5.55, 45.68], [4.31, 8.17, 44.94], [3.49, 5.57, 43.04], [4.32, 8.17, 42.29], [3.5, 5.57, 41.56], [2.67, 2.96, 39.63], [3.5, 5.57, 38.88], [4.32, 8.18, 38.14], [3.5, 5.57, 36.21], [4.32, 8.18, 35.46], [3.5, 5.57, 34.72], [2.67, 2.96, 32.79], [3.49, 5.54, 32.04], [4.3, 8.12, 31.31], [3.55, 5.43, 29.36], [4.34, 8.14, 28.75], [3.5, 5.44, 27.87]], "largest_force_eV_per_A": 0.042}, "run_times": ["structure search with the learned potential PET-MAD and D3 (146 atoms): 367 s on 16 vCPUs (AMD EPYC).", "r²SCAN+rVV10 potentials and edges of a bulk crystal in our DFT code, 2 runs (3 to 4 atoms): 4 to 5 s each on 16 vCPUs (AMD EPYC, Intel Xeon).", "HSE06 band edges of a bulk crystal in our DFT code (4 atoms): 26 s on 16 vCPUs (Intel Xeon).", "HSE06 band edges of a bulk crystal in our DFT code (3 atoms): 8 s on 16 vCPUs (AMD EPYC).", "r²SCAN+rVV10 relaxation of a slab in our DFT code, 3 runs (56 to 146 atoms): 79 to 419 s each on 16 vCPUs (Intel Xeon).", "r²SCAN+rVV10 single point of a slab in our DFT code, 3 runs (56 to 146 atoms): 49 to 355 s each on 16 vCPUs (AMD EPYC, Intel Xeon)."]}